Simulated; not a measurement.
{"subject": "Diffusion of Ag along the coincidence interface of Cu(111) with Ti(0001)", "series": ["Solutes and the host's own atoms diffusing along the coincidence interface of Cu(111) with Ti(0001), in which the moving element changes", "Diffusion of Ag along interfaces of Cu (fcc), in which the liner or cap changes"], "method": "Plane-wave PAW r²SCAN, at a cutoff of 450 eV, with no spin–orbit coupling, zero-point energy, tunnelling or entropy. The periodic cell has 120 sites and one defect, 8.8 Å from its images. Its size is fixed, as are the atoms at its second interface, 14.7 Å away through the Cu and 9.2 Å on the other side. The perfect crystal's cell has 108 sites, and meshes that are about as dense. A learned potential proposed the defect's forms and the hops between them, some of several atoms at once, from 4.5 Å into the Cu, where heights are negative, to 1.0 Å beyond the interface. The guest wasn't tried on the sites of the Ti or inside that, where it may lie lower. An optimiser of ours then relaxed on r²SCAN's forces the forms that might be lowest, and the forms and saddles of the lowest routes, aiming at 0.03 eV/Å, on 6 k-points and with a Gaussian smearing of 0.25 eV. Those runs had no spin. Hops in which atoms pass from site to site in a ring round the cell were left out. Each relaxed hop was traced from end to end, in steps that move no atom by more than about 1 Å, so a short one may have no points but its ends and its top. No frequencies were calculated. Each energy is a single point on 35 k-points, with a search for lower electronic states, extrapolated from a smearing of 0.15 eV. There the program solves a few k-points and interpolates to the rest, and the search's trials take a coarser mesh. The other methods are such single points on r²SCAN's deciding structures, on 35 k-points, scaled to their own volume of Cu: PBEsol (360 eV, lengths × 0.9964) and RPBE (360 eV, lengths × 1.0269). Lengths, charges and moments are r²SCAN's. A route is a chain of hops that carries Ag on without end, at least partly along the named direction, and its migration barrier is its highest point over that defect's lowest form. A guest and its vacancy or extra atom travel together, within about half the cell's width, so routes on which they part are left out. Each activation energy counts from the lowest state in its own cell, so where the interface binds the mover it can have a higher one than the crystal and still carry more. An activation energy adds the cost of forming that defect from the lowest state of Ag in the same cell, with the host's atoms taken from or given to the perfect crystal.", "known_errors": "In random cases without a gap, a second search, twice as hard and on another potential, changed the easiest direction's value by 0.03 eV on average (2% of the mean value), and by over 0.1 eV in 4 of 32, and the other direction's by 0.02 eV on average (1% of the mean value), and by over 0.1 eV in 3 of 32. In tests, mostly of metals' grain boundaries, a new search in a cell of about twice the area changed the easiest direction's value by 0.15 eV on average (8% of the mean value), and by over 0.1 eV in 7 of 12, and the other direction's by 0.13 eV on average (6% of the mean value), and by over 0.1 eV in 3 of 11. One ordered boundary or interface at 0 K isn't a real one, which is more disordered and has many routes.", "lab_check": "This sort missed its lab check, of activation energies along wires' interfaces. Differences between liners or caps were off by 0.39 eV, or 128% of their measured size. Real liners and caps are often amorphous, and ours are crystals.", "clean_interface": {"method": "r²SCAN", "surface_cells_of_wire_and_partner": [4, 3], "angle_between_their_shortest_lattice_vectors_deg": 30.0, "wire_strain_percent": 0, "partner_principal_strains_percent": [-0.6, -0.6], "wire_thickness_A": 14.7, "partner_thickness_A": 9.2, "wire_atoms_in_a_full_layer": 12, "wire_atoms_added_at_the_interface": 0, "wires_outer_layers": [{"atoms": 12, "spacing_from_the_partners_first_layer_A": 2.27}], "pairs_across_the_interface": {"Cu-Ti": {"shortest_A": 2.49, "within_3.5_A": {"pairs_per_nm2": 54.2, "mean_A": 2.88}}}, "work_of_separation_J_m2": 3.37, "work_of_parting_one_layer_within_the_wire_J_m2": 2.93, "found_by": "learned potentials' searches over translations and the number of the wire's atoms, with the lowest forms relaxed in r²SCAN. The orientation and termination were chosen, and the interface was kept sharp."}, "doubts": ["Some of these results are doubtful; see the notes after them."], "in_the_perfect_crystal": [{"defect": "Ag on a site", "searched": {"PET-MAD": {"starts": 5, "forms": 1}, "r²SCAN": {"forms": 1}}, "forms": [{"form": "A", "Ag": {"neighbours_A": {"Cu": [2.59, 2.59, 2.59, 2.59, 2.59, 2.59, 2.59, 2.59, 2.59, 2.59, 2.59, 2.59]}, "next_atom_beyond_those_A": 3.57, "Voronoi_volume_A3": 12.3, "from_the_nearest_Cu_site_A": 0.0, "Bader_charge_e": -0.17}, "over_the_lowest_form_eV": {"r²SCAN": 0.0}}], "lowest_form_over_the_lowest_state_of_Ag_here_eV": {"r²SCAN": 0.0, "PBEsol": 0.0, "RPBE": 0.0}}, {"defect": "Ag in place of Cu, with one Cu vacancy", "searched": {"PET-MAD": {"starts": 20, "forms": 6, "paths": 13}, "r²SCAN": {"forms": 2, "paths": 2, "further_tops_looked_at": 1}}, "forms": [{"form": "A", "Ag": {"neighbours_A": {"Cu": [2.55, 2.55, 2.55, 2.55, 2.59, 2.59, 2.63, 2.64, 2.64, 2.64, 2.69]}, "next_atom_beyond_those_A": 3.43, "Voronoi_volume_A3": 13.5, "from_the_nearest_Cu_site_A": 0.14, "Bader_charge_e": -0.15}, "emptiest_Cu_site_before_it_was_emptied": {"neighbours_A": {"Cu": [2.53, 2.53, 2.53, 2.53, 2.53, 2.53, 2.53, 2.53, 2.53, 2.53, 2.53, 2.53]}, "next_atom_beyond_those_A": 3.58, "Voronoi_volume_A3": 11.4}, "nearest_atom_to_that_site_now_A": 2.38, "Ag_to_that_A": 2.38, "over_the_lowest_form_eV": {"r²SCAN": 0.0}}, {"form": "B", "Ag": {"neighbours_A": {"Cu": [2.58, 2.59, 2.59, 2.59, 2.59, 2.59, 2.6, 2.6, 2.6, 2.6, 2.6, 2.6]}, "next_atom_beyond_those_A": 3.56, "Voronoi_volume_A3": 12.3, "from_the_nearest_Cu_site_A": 0.02, "Bader_charge_e": -0.17}, "emptiest_Cu_site_before_it_was_emptied": {"neighbours_A": {"Cu": [2.53, 2.53, 2.53, 2.53, 2.53, 2.53, 2.53, 2.53, 2.53, 2.53, 2.53, 2.53]}, "next_atom_beyond_those_A": 3.58, "Voronoi_volume_A3": 11.4}, "nearest_atom_to_that_site_now_A": 2.45, "Ag_to_that_A": 4.36, "over_the_lowest_form_eV": {"r²SCAN": 0.15}}], "lowest_form_over_the_lowest_state_of_Ag_here_eV": {"r²SCAN": 1.0, "PBEsol": 1.11, "RPBE": 0.87}, "main_hops": [{"hop": 1, "between_forms": ["A", "A"], "atoms_that_move_A": [["Ag", 2.24]], "Ag_at_the_top": {"neighbours_A": {"Cu": [2.44, 2.44, 2.44, 2.44, 2.77, 2.77, 2.77, 2.77]}, "next_atom_beyond_those_A": 3.3, "Voronoi_volume_A3": 15.3, "Bader_charge_e": -0.05}, "top_over_its_two_ends_eV": {"r²SCAN": [0.63, 0.63]}, "top_over_the_lowest_form_eV": {"r²SCAN": 0.63}}, {"hop": 2, "between_forms": ["A", "B"], "atoms_that_move_A": [["Cu", 2.43]], "Cu_at_the_top": {"neighbours_A": {"Cu": [2.34, 2.34, 2.34, 2.34]}, "next_atom_beyond_those_A": 2.72, "Voronoi_volume_A3": 14.4, "Bader_charge_e": 0.08}, "top_over_its_two_ends_eV": {"r²SCAN": [0.8, 0.65]}, "top_over_the_lowest_form_eV": {"r²SCAN": 0.8}}], "lowest_route_in_any_direction": {"hops_in_a_repeat": 7, "repeat_A": 2.53, "highest_hop": 2, "migration_barrier_eV": {"r²SCAN": 0.8, "PBEsol": 0.81, "RPBE": 0.69}}}, {"defect": "Ag as an interstitial, or on a site beside an interstitial Cu atom", "not_calculated": "The learned potential put this defect's forms, and any routes that it found, over 1 eV above another's."}], "at_the_interface": [{"defect": "Ag on a site", "searched": {"PET-MAD": {"starts": 20, "forms": 4}, "r²SCAN": {"forms": 4}}, "forms": [{"form": "A", "Ag": {"height_A": -1.08, "neighbours_A": {"Cu": [2.5, 2.59, 2.6, 2.6, 2.61, 2.61, 2.64, 2.67, 2.69], "Ti": [2.58]}, "next_atom_beyond_those_A": 3.08, "Voronoi_volume_A3": 13.6, "from_the_nearest_Cu_site_A": 0.08}, "over_the_lowest_form_eV": {"r²SCAN": 0.0}}, {"form": "B", "Ag": {"height_A": -3.19, "neighbours_A": {"Cu": [2.57, 2.58, 2.58, 2.58, 2.59, 2.6, 2.6, 2.6, 2.61, 2.62, 2.65, 2.66]}, "next_atom_beyond_those_A": 3.46, "Voronoi_volume_A3": 12.5, "from_the_nearest_Cu_site_A": 0.05}, "over_the_lowest_form_eV": {"r²SCAN": 0.03}}, {"form": "C", "Ag": {"height_A": -3.2, "neighbours_A": {"Cu": [2.57, 2.57, 2.57, 2.6, 2.6, 2.6, 2.6, 2.61, 2.61, 2.61, 2.62, 2.62]}, "next_atom_beyond_those_A": 3.58, "Voronoi_volume_A3": 12.4, "from_the_nearest_Cu_site_A": 0.03}, "over_the_lowest_form_eV": {"r²SCAN": 0.06}}], "lowest_form_over_the_lowest_state_of_Ag_here_eV": {"r²SCAN": 0.0, "PBEsol": 0.0, "RPBE": 0.0}}, {"defect": "Ag in place of Cu, with one Cu vacancy", "searched": {"PET-MAD": {"starts": 96, "forms": 47, "paths": 226}, "r²SCAN": {"forms": 18, "paths": 19, "further_tops_looked_at": 6}}, "forms": [{"form": "A", "Ag": {"height_A": -2.97, "neighbours_A": {"Cu": [2.54, 2.55, 2.57, 2.58, 2.61, 2.61, 2.61, 2.62, 2.68, 2.72, 2.74]}, "next_atom_beyond_those_A": 3.33, "Voronoi_volume_A3": 13.7, "from_the_nearest_Cu_site_A": 0.37, "moment_muB": 0.0}, "emptiest_Cu_site_before_it_was_emptied": {"height_A": -1.15, "neighbours_A": {"Cu": [2.42, 2.5, 2.53, 2.53, 2.54, 2.54, 2.54, 2.58, 2.64], "Ti": [2.49]}, "next_atom_beyond_those_A": 3.13, "Voronoi_volume_A3": 12.5}, "nearest_atom_to_that_site_now_A": 1.76, "Ag_to_that_A": 2.34, "over_the_lowest_form_eV": {"r²SCAN": 0.0}}, {"form": "B", "Ag": {"height_A": -2.99, "neighbours_A": {"Cu": [2.54, 2.54, 2.57, 2.6, 2.6, 2.6, 2.62, 2.62, 2.68, 2.7, 2.71]}, "next_atom_beyond_those_A": 3.35, "Voronoi_volume_A3": 13.6, "from_the_nearest_Cu_site_A": 0.33, "moment_muB": 0.0}, "emptiest_Cu_site_before_it_was_emptied": {"height_A": -1.15, "neighbours_A": {"Cu": [2.42, 2.5, 2.53, 2.53, 2.54, 2.54, 2.54, 2.58, 2.64], "Ti": [2.49]}, "next_atom_beyond_those_A": 3.13, "Voronoi_volume_A3": 12.5}, "nearest_atom_to_that_site_now_A": 1.75, "Ag_to_that_A": 2.54, "over_the_lowest_form_eV": {"r²SCAN": 0.02}}, {"form": "C", "Ag": {"height_A": -1.04, "neighbours_A": {"Cu": [2.55, 2.57, 2.59, 2.59, 2.61, 2.62, 2.7, 2.72], "Ti": [2.65, 2.88, 3.1, 3.2]}, "next_atom_beyond_those_A": 3.45, "Voronoi_volume_A3": 14.3, "from_the_nearest_Cu_site_A": 0.38, "moment_muB": 0.01}, "emptiest_Cu_site_before_it_was_emptied": {"height_A": -1.15, "neighbours_A": {"Cu": [2.42, 2.5, 2.53, 2.53, 2.54, 2.54, 2.54, 2.58, 2.64], "Ti": [2.49]}, "next_atom_beyond_those_A": 3.13, "Voronoi_volume_A3": 12.5}, "nearest_atom_to_that_site_now_A": 1.86, "Ag_to_that_A": 2.32, "over_the_lowest_form_eV": {"r²SCAN": 0.03}}, {"form": "D", "Ag": {"height_A": -1.09, "neighbours_A": {"Cu": [2.5, 2.59, 2.6, 2.6, 2.61, 2.63, 2.63, 2.67, 2.67], "Ti": [2.58, 3.06, 3.14]}, "next_atom_beyond_those_A": 3.62, "Voronoi_volume_A3": 13.5, "from_the_nearest_Cu_site_A": 0.08}, "emptiest_Cu_site_before_it_was_emptied": {"height_A": -3.23, "neighbours_A": {"Cu": [2.5, 2.51, 2.52, 2.52, 2.52, 2.53, 2.54, 2.54, 2.54, 2.55, 2.58, 2.59]}, "next_atom_beyond_those_A": 3.49, "Voronoi_volume_A3": 11.5}, "nearest_atom_to_that_site_now_A": 2.37, "Ag_to_that_A": 3.5, "over_the_lowest_form_eV": {"r²SCAN": 0.6}}, {"form": "E", "Ag": {"height_A": -1.1, "neighbours_A": {"Cu": [2.5, 2.59, 2.6, 2.61, 2.62, 2.62, 2.63, 2.66, 2.67], "Ti": [2.58]}, "next_atom_beyond_those_A": 3.07, "Voronoi_volume_A3": 13.5, "from_the_nearest_Cu_site_A": 0.08}, "emptiest_Cu_site_before_it_was_emptied": {"height_A": -3.23, "neighbours_A": {"Cu": [2.5, 2.51, 2.52, 2.52, 2.52, 2.53, 2.54, 2.54, 2.54, 2.55, 2.58, 2.59]}, "next_atom_beyond_those_A": 3.49, "Voronoi_volume_A3": 11.5}, "nearest_atom_to_that_site_now_A": 2.37, "Ag_to_that_A": 3.67, "over_the_lowest_form_eV": {"r²SCAN": 0.6}}, {"form": "F", "Ag": {"height_A": -1.09, "neighbours_A": {"Cu": [2.5, 2.57, 2.62, 2.64, 2.65, 2.7, 2.7, 2.72, 2.74], "Ti": [2.58, 3.04, 3.05]}, "next_atom_beyond_those_A": 3.42, "Voronoi_volume_A3": 13.9, "from_the_nearest_Cu_site_A": 0.1}, "emptiest_Cu_site_before_it_was_emptied": {"height_A": -1.08, "neighbours_A": {"Cu": [2.42, 2.42, 2.42, 2.59, 2.59, 2.59, 2.64, 2.64, 2.64], "Ti": [2.75, 2.75, 2.75]}, "next_atom_beyond_those_A": 3.63, "Voronoi_volume_A3": 12.3}, "nearest_atom_to_that_site_now_A": 2.08, "Ag_to_that_A": 4.37, "over_the_lowest_form_eV": {"r²SCAN": 0.64}}], "main_hops": [{"hop": 1, "between_forms": ["C", "E"], "atoms_that_move_A": [["Cu", 2.53], ["Ag", 2.37]], "Ag_at_the_top": {"height_A": -1.1, "neighbours_A": {"Cu": [2.52, 2.59, 2.6, 2.62, 2.64, 2.65, 2.65, 2.71, 2.72], "Ti": [2.62, 2.93, 2.98]}, "next_atom_beyond_those_A": 3.59, "Voronoi_volume_A3": 13.7, "moment_muB": 0.01}, "top_over_its_two_ends_eV": {"r²SCAN": [0.76, 0.19]}, "top_over_the_lowest_form_eV": {"r²SCAN": 0.79}}, {"hop": 2, "between_forms": ["one that isn't listed", "one that isn't listed"], "atoms_that_move_A": [["Cu", 2.47], ["Cu", 2.38]], "Cu_at_the_top": {"height_A": -1.08, "neighbours_A": {"Cu": [2.32, 2.34, 2.4, 2.45, 2.62, 2.73], "Ti": [2.51, 2.8]}, "next_atom_beyond_those_A": 3.02, "Voronoi_volume_A3": 13.6}, "top_over_the_lowest_form_eV": {"r²SCAN": 0.82}}, {"hop": 3, "between_forms": ["one that isn't listed", "one that isn't listed"], "atoms_that_move_A": [["Cu", 2.15]], "Cu_at_the_top": {"height_A": -2.04, "neighbours_A": {"Cu": [2.34, 2.35, 2.37, 2.39, 2.6, 2.66, 2.78, 2.79], "Ti": [2.85]}, "next_atom_beyond_those_A": 3.1, "Voronoi_volume_A3": 13.9, "moment_muB": 0.0}, "top_over_the_lowest_form_eV": {"r²SCAN": 0.82}}, {"hop": 4, "between_forms": ["D", "F"], "atoms_that_move_A": [["Cu", 2.6], ["Cu", 2.14]], "Cu_at_the_top": {"height_A": -1.85, "neighbours_A": {"Cu": [2.36, 2.36, 2.37, 2.46, 2.55, 2.87, 2.9], "Ti": [2.66], "Ag": [2.67]}, "next_atom_beyond_those_A": 2.99, "Voronoi_volume_A3": 14.0, "moment_muB": 0.01}, "top_over_its_two_ends_eV": {"r²SCAN": [0.22, 0.18]}, "top_over_the_lowest_form_eV": {"r²SCAN": 0.82}}, {"hop": 5, "between_forms": ["C", "D"], "atoms_that_move_A": [["Cu", 2.33], ["Cu", 2.24]], "Cu_at_the_top": {"height_A": -2.01, "neighbours_A": {"Cu": [2.35, 2.35, 2.38, 2.39]}, "next_atom_beyond_those_A": 2.66, "Voronoi_volume_A3": 14.0, "moment_muB": 0.0}, "top_over_its_two_ends_eV": {"r²SCAN": [0.8, 0.23]}, "top_over_the_lowest_form_eV": {"r²SCAN": 0.83}}], "lowest_route_along_[-101]": {"hops_in_a_repeat": 13, "repeat_A": {"[-101]": 2.53, "[1-21]": 4.38}, "highest_hop": 5, "migration_barrier_eV": {"r²SCAN": 0.83, "PBEsol": 0.8, "RPBE": 0.65}}, "lowest_route_along_[1-21]": {"hops_in_a_repeat": 13, "repeat_A": {"[-101]": 2.53, "[1-21]": 4.38}, "highest_hop": 5, "migration_barrier_eV": {"r²SCAN": 0.83, "PBEsol": 0.8, "RPBE": 0.65}}}, {"defect": "Ag as an interstitial, or on a site beside an interstitial Cu atom", "searched": {"PET-MAD": {"starts": 117, "forms": 36, "paths": 350}, "r²SCAN": {"forms": 5, "paths": 3, "further_tops_looked_at": 1}}, "forms": [{"form": "A", "Ag": {"height_A": -1.01, "neighbours_A": {"Cu": [2.56, 2.56, 2.56, 2.6, 2.68, 2.7, 2.71, 2.71, 2.73, 2.84], "Ti": [2.78, 2.82, 2.96]}, "next_atom_beyond_those_A": 3.69, "Voronoi_volume_A3": 13.6, "from_the_nearest_Cu_site_A": 0.17}, "Cu_atom_farthest_off_a_site": {"height_A": 0.36, "neighbours_A": {"Cu": [2.28, 2.31, 2.43], "Ti": [2.31, 2.35, 2.37]}, "next_atom_beyond_those_A": 2.84, "Voronoi_volume_A3": 12.3, "from_the_nearest_Cu_site_A": 1.99}, "Ag_to_that_A": 2.84, "host_atoms_well_off_their_sites": 1, "over_the_lowest_form_eV": {"r²SCAN": 0.0}}, {"form": "B", "Ag": {"height_A": -1.04, "neighbours_A": {"Cu": [2.55, 2.55, 2.56, 2.6, 2.69, 2.7, 2.7, 2.71, 2.72, 2.85], "Ti": [2.8, 2.81, 2.96]}, "next_atom_beyond_those_A": 3.6, "Voronoi_volume_A3": 13.6, "from_the_nearest_Cu_site_A": 0.13}, "Cu_atom_farthest_off_a_site": {"height_A": 0.36, "neighbours_A": {"Cu": [2.28, 2.3, 2.43], "Ti": [2.3, 2.34, 2.38]}, "next_atom_beyond_those_A": 2.84, "Voronoi_volume_A3": 12.3, "from_the_nearest_Cu_site_A": 2.0}, "Ag_to_that_A": 2.85, "host_atoms_well_off_their_sites": 1, "over_the_lowest_form_eV": {"r²SCAN": 0.07}}, {"form": "C", "Ag": {"height_A": -3.24, "neighbours_A": {"Cu": [2.56, 2.57, 2.57, 2.58, 2.58, 2.6, 2.6, 2.6, 2.61, 2.63, 2.64, 2.64]}, "next_atom_beyond_those_A": 3.51, "Voronoi_volume_A3": 12.4, "from_the_nearest_Cu_site_A": 0.01, "moment_muB": -0.0}, "Cu_atom_farthest_off_a_site": {"height_A": 0.37, "neighbours_A": {"Cu": [2.28, 2.3, 2.34], "Ti": [2.29, 2.3, 2.33]}, "next_atom_beyond_those_A": 2.79, "Voronoi_volume_A3": 12.1, "from_the_nearest_Cu_site_A": 2.04}, "Ag_to_that_A": 3.85, "host_atoms_well_off_their_sites": 1, "over_the_lowest_form_eV": {"r²SCAN": 0.12}}, {"form": "D", "Ag": {"height_A": -1.15, "neighbours_A": {"Cu": [2.51, 2.54, 2.57, 2.57, 2.59, 2.63, 2.64, 2.66, 2.68, 2.78], "Ti": [2.68]}, "next_atom_beyond_those_A": 3.11, "Voronoi_volume_A3": 13.3, "from_the_nearest_Cu_site_A": 0.14, "moment_muB": 0.0}, "Cu_atom_farthest_off_a_site": {"height_A": 0.43, "neighbours_A": {"Ti": [2.26, 2.31, 2.42, 2.76], "Cu": [2.27, 2.33, 2.81], "Ag": [2.54]}, "next_atom_beyond_those_A": 3.03, "Voronoi_volume_A3": 12.3, "from_the_nearest_Cu_site_A": 2.03}, "Ag_to_that_A": 2.54, "host_atoms_well_off_their_sites": 1, "over_the_lowest_form_eV": {"r²SCAN": 0.22}}], "main_hops": [{"hop": 1, "between_forms": ["D", "D"], "atoms_that_move_A": [["Cu", 2.41], ["Cu", 2.34], ["Ag", 2.31]], "Ag_at_the_top": {"height_A": -1.25, "neighbours_A": {"Cu": [2.38, 2.39, 2.4, 2.49, 2.49, 2.53, 2.58, 2.74], "Ti": [2.94]}, "next_atom_beyond_those_A": 3.0, "Voronoi_volume_A3": 12.8}, "top_over_its_two_ends_eV": {"r²SCAN": [0.77, 0.77]}, "top_over_the_lowest_form_eV": {"r²SCAN": 0.99}}], "lowest_route_along_[-101]": {"hops_in_a_repeat": 4, "repeat_A": {"[-101]": 2.53, "[1-21]": 4.38}, "highest_hop": 1, "migration_barrier_eV": {"r²SCAN": 0.99, "PBEsol": 1.14, "RPBE": 0.78}}, "lowest_route_along_[1-21]": {"hops_in_a_repeat": 4, "repeat_A": {"[-101]": 2.53, "[1-21]": 4.38}, "highest_hop": 1, "migration_barrier_eV": {"r²SCAN": 0.99, "PBEsol": 1.14, "RPBE": 0.78}}}], "result": {"in the perfect crystal": {"carried_in_r²SCAN_by": "Ag in place of Cu, with one Cu vacancy", "activation_energy_eV": {"r²SCAN": 1.8, "PBEsol": 1.92, "RPBE": 1.56}}, "along [-101]": {"carried_in_r²SCAN_by": "Ag in place of Cu, with one Cu vacancy", "activation_energy_eV": {"r²SCAN": 1.39, "PBEsol": 1.46, "RPBE": 1.26}}, "along [1-21]": {"carried_in_r²SCAN_by": "Ag in place of Cu, with one Cu vacancy", "activation_energy_eV": {"r²SCAN": 1.39, "PBEsol": 1.46, "RPBE": 1.26}}, "segregation_energy_eV_negative_if_bound": {"r²SCAN": -0.07, "PBEsol": -0.12, "RPBE": -0.12}, "easiest_top_over_the_lowest_state_in_the_perfect_crystal_eV": {"r²SCAN": 1.32, "PBEsol": 1.34, "RPBE": 1.14}, "easiest_direction_less_the_perfect_crystal_eV": {"r²SCAN": -0.41, "PBEsol": -0.46, "RPBE": -0.3}, "agreement": "The methods agree on the sign. In r²SCAN, PBEsol and RPBE the activation energy is lower along the interface. They span 0.16 eV, or 35% of the largest.", "with_the_segregation_energy_counted": {"about": "That difference plus the segregation energy is the change in the activation energy of the flux of Ag, while it's dilute and in equilibrium with the perfect crystal. A strongly bound one soon fills its sites, and then gains less.", "easiest_direction_less_the_perfect_crystal_eV": {"r²SCAN": -0.48, "PBEsol": -0.58, "RPBE": -0.42}, "agreement": "The methods agree on the sign. In r²SCAN, PBEsol and RPBE that flux has a lower activation energy along the interface. They span 0.16 eV, or 28% of the largest."}, "log10_rates": {"about": "The common logarithm of (kT/h) exp(−E/kT), per second, with that activation energy as E. The prefactor is assumed, and entropies and correlation are left out, so it may be off by a few powers of ten.", "at_100_C": {"easiest direction": {"r²SCAN": -5.9, "PBEsol": -6.8, "RPBE": -4.1, "spread": 2.7}, "perfect crystal": {"r²SCAN": -11.4, "PBEsol": -13.0, "RPBE": -8.2, "spread": 4.8}}, "at_400_C": {"easiest direction": {"r²SCAN": 2.7, "PBEsol": 2.2, "RPBE": 3.7, "spread": 1.5}, "perfect crystal": {"r²SCAN": -0.3, "PBEsol": -1.2, "RPBE": 1.5, "spread": 2.7}}}}, "structures": {"of": "Ag in place of Cu, with one Cu vacancy, at the interface, relaxed in r²SCAN", "cell_A": [[7.5846, 4.379, 0.0], [-7.5846, 4.379, 0.0], [0.0, 0.0, 23.9018]], "interface_at_z_A": 11.95, "symbols": "Ti Ti Ti Ti Ti Ti Ti Ti Ti Cu Cu Cu Cu Cu Cu Cu Cu Cu Cu Cu Cu Ti Ti Ti Ti Ti Ti Ti Ti Ti Ti Ti Ti Ti Ti Ti Ti Ti Ti Ti Ti Ti Ti Ti Ti Ti Ti Ti Cu Cu Cu Cu Cu Cu Cu Cu Cu Cu Cu Cu Cu Cu Cu Cu Cu Cu Cu Cu Cu Cu Cu Cu Cu Cu Cu Cu Cu Cu Cu Cu Cu Cu Cu Cu Cu Cu Cu Cu Cu Cu Cu Cu Cu Cu Cu Cu Cu Cu Cu Cu Cu Cu Cu Cu Cu Cu Cu Cu Cu Cu Cu Cu Cu Cu Cu Cu Cu Cu Ag", "lowest_form_A": [[1.73, 2.94, 19.98], [-0.8, 1.48, 19.98], [1.73, 0.02, 19.99], [-0.8, 7.32, 19.98], [-3.32, 5.86, 19.98], [-0.8, 4.4, 19.99], [4.26, 7.32, 19.98], [1.73, 5.86, 19.98], [4.26, 4.4, 19.99], [0.47, 2.21, 22.22], [1.73, 0.02, 22.43], [4.26, 0.02, 22.22], [3.0, 2.22, 22.22], [-2.05, 6.59, 22.22], [-0.8, 4.4, 22.43], [1.73, 4.4, 22.22], [0.47, 6.6, 22.22], [3.0, 6.59, 22.22], [4.26, 4.4, 22.43], [6.78, 4.4, 22.22], [5.52, 6.6, 22.22], [2.68, 1.29, 13.18], [0.15, -0.12, 13.13], [0.24, 2.72, 12.42], [1.72, 2.85, 15.25], [-0.69, 1.47, 15.24], [1.79, -0.1, 15.4], [2.59, 1.44, 17.74], [0.07, -0.0, 17.74], [0.07, 2.92, 17.69], [0.12, 5.7, 13.11], [-2.34, 4.23, 13.1], [-2.46, 7.26, 13.1], [-0.78, 7.23, 15.34], [-3.22, 5.8, 15.34], [-0.69, 4.22, 15.26], [0.05, 5.81, 17.74], [-2.44, 4.37, 17.74], [-2.47, 7.3, 17.77], [5.19, 5.77, 13.12], [2.66, 4.31, 13.16], [2.6, 7.23, 13.1], [4.26, 7.25, 15.34], [1.79, 5.82, 15.37], [4.34, 4.3, 15.36], [5.12, 5.82, 17.74], [2.61, 4.36, 17.75], [2.59, 7.3, 17.76], [1.7, 1.56, 0.48], [0.46, 3.72, 0.5], [-2.1, 3.72, 0.49], [-0.82, 1.54, 0.45], [2.95, 0.86, 2.54], [1.68, 3.05, 2.57], [-0.84, 3.05, 2.55], [0.41, 0.86, 2.54], [4.19, 0.18, 4.61], [2.92, 2.36, 4.63], [0.39, 2.37, 4.63], [1.66, 0.18, 4.61], [-2.15, 3.88, 6.66], [-0.89, 1.68, 6.7], [1.63, 1.67, 6.7], [0.37, 3.88, 6.7], [-0.97, 3.18, 8.76], [0.31, 0.95, 8.79], [2.9, 0.96, 8.77], [1.58, 0.46, 10.93], [4.1, 0.37, 10.88], [2.98, 2.61, 11.05], [-0.82, 5.94, 0.48], [-2.07, 8.1, 0.5], [-4.63, 8.1, 0.49], [-3.35, 5.92, 0.45], [0.42, 5.24, 2.54], [-0.84, 7.43, 2.56], [-3.38, 7.42, 2.55], [-2.11, 5.24, 2.54], [1.66, 4.56, 4.62], [0.4, 6.75, 4.62], [-2.13, 6.74, 4.62], [-0.86, 4.56, 4.61], [-4.68, 8.25, 6.69], [-3.42, 6.06, 6.69], [-0.89, 6.07, 6.68], [-2.16, 8.25, 6.68], [-3.41, 7.56, 8.77], [-2.16, 5.36, 8.73], [0.34, 5.45, 8.77], [-0.9, 7.59, 8.73], [-2.08, 6.84, 10.73], [-0.88, 4.7, 10.85], [1.58, 4.85, 10.96], [0.4, 7.04, 10.9], [4.23, 5.94, 0.48], [2.99, 8.1, 0.5], [0.42, 8.1, 0.49], [1.7, 5.92, 0.45], [5.47, 5.24, 2.54], [4.21, 7.42, 2.56], [1.68, 7.43, 2.54], [2.94, 5.24, 2.54], [6.71, 4.56, 4.62], [5.46, 6.74, 4.62], [2.92, 6.74, 4.61], [4.18, 4.55, 4.61], [0.38, 8.25, 6.67], [1.64, 6.07, 6.69], [4.17, 6.06, 6.67], [2.91, 8.25, 6.67], [1.62, 7.6, 8.74], [2.9, 5.4, 8.75], [5.39, 5.38, 8.77], [4.17, 7.58, 8.71], [2.95, 6.91, 10.7], [4.15, 4.72, 10.91], [6.62, 4.78, 10.9], [5.44, 6.98, 10.86], [1.56, 3.16, 8.98]], "top_of_the_easiest_route_A": [[1.73, 2.94, 19.98], [-0.8, 1.48, 19.98], [1.73, 0.02, 19.99], [-0.8, 7.32, 19.98], [-3.32, 5.86, 19.98], [-0.8, 4.4, 19.99], [4.26, 7.32, 19.98], [1.73, 5.86, 19.98], [4.26, 4.4, 19.99], [0.47, 2.21, 22.22], [1.73, 0.02, 22.43], [4.26, 0.02, 22.22], [3.0, 2.22, 22.22], [-2.05, 6.59, 22.22], [-0.8, 4.4, 22.43], [1.73, 4.4, 22.22], [0.47, 6.6, 22.22], [3.0, 6.59, 22.22], [4.26, 4.4, 22.43], [6.78, 4.4, 22.22], [5.52, 6.6, 22.22], [2.39, 1.45, 13.2], [-0.03, 0.02, 13.14], [-0.23, 3.02, 13.18], [1.62, 2.98, 15.35], [-0.88, 1.45, 15.36], [1.61, 0.0, 15.41], [2.54, 1.48, 17.75], [0.02, 0.02, 17.77], [-0.0, 2.96, 17.75], [-0.18, 5.84, 13.1], [-2.77, 4.42, 12.55], [-2.58, 7.36, 13.11], [-0.87, 7.35, 15.37], [-3.39, 5.83, 15.26], [-1.01, 4.43, 15.31], [0.0, 5.84, 17.75], [-2.52, 4.4, 17.7], [-2.53, 7.33, 17.74], [4.99, 5.87, 13.1], [2.5, 4.36, 13.09], [2.38, 7.28, 13.15], [4.2, 7.39, 15.24], [1.6, 5.81, 15.33], [4.12, 4.42, 15.35], [5.05, 5.86, 17.74], [2.55, 4.4, 17.77], [2.54, 7.32, 17.74], [1.8, 1.5, 0.49], [0.55, 3.66, 0.48], [-2.01, 3.66, 0.49], [-0.73, 1.48, 0.44], [3.12, 0.75, 2.55], [1.85, 2.94, 2.56], [-0.67, 2.93, 2.52], [0.58, 0.75, 2.55], [4.43, 0.02, 4.62], [3.17, 2.2, 4.63], [0.64, 2.2, 4.61], [1.91, 0.02, 4.62], [-1.82, 3.66, 6.63], [-0.56, 1.46, 6.67], [1.96, 1.47, 6.7], [0.71, 3.67, 6.66], [-0.5, 2.93, 8.69], [0.76, 0.71, 8.74], [3.92, 0.41, 9.94], [2.05, 2.92, 8.73], [1.9, -0.03, 11.06], [5.75, -2.01, 10.8], [3.31, 2.44, 11.04], [-0.73, 5.88, 0.48], [-1.98, 8.04, 0.48], [-4.54, 8.04, 0.5], [-3.26, 5.86, 0.45], [0.59, 5.13, 2.52], [-0.68, 7.31, 2.56], [-3.21, 7.31, 2.54], [-1.94, 5.13, 2.54], [1.91, 4.41, 4.61], [0.65, 6.59, 4.59], [-1.9, 6.58, 4.62], [-0.61, 4.39, 4.58], [-4.35, 8.04, 6.68], [-3.12, 5.84, 6.73], [-0.56, 5.86, 6.62], [-1.85, 8.02, 6.68], [-3.07, 7.26, 8.8], [-1.71, 5.11, 8.66], [0.74, 5.16, 8.68], [-0.53, 7.3, 8.72], [-1.83, 6.51, 10.82], [-0.56, 4.47, 10.83], [1.95, 4.56, 10.7], [0.71, 6.66, 10.85], [4.33, 5.88, 0.48], [3.08, 8.04, 0.48], [0.51, 8.04, 0.5], [1.8, 5.86, 0.44], [5.65, 5.12, 2.53], [4.38, 7.32, 2.55], [1.85, 7.32, 2.54], [3.12, 5.13, 2.54], [6.96, 4.39, 4.62], [5.71, 6.58, 4.58], [3.17, 6.59, 4.6], [4.43, 4.39, 4.6], [0.7, 8.04, 6.68], [1.98, 5.88, 6.67], [4.5, 5.85, 6.63], [3.22, 8.06, 6.7], [2.05, 7.38, 8.79], [3.28, 5.14, 8.71], [5.77, 5.12, 8.71], [4.57, 7.28, 8.65], [3.33, 6.7, 10.85], [4.48, 4.52, 10.88], [6.88, 4.37, 10.75], [0.76, 2.2, 10.9]]}, "notes_on_the_results": {"doubts": ["For Ag in place of Cu, with one Cu vacancy, at the interface: in its lowest form the two sides have sheared by 0.4 Å, which one defect couldn't do to a wide interface, so its energy depends on the cell's coverage.", "For Ag as an interstitial, or on a site beside an interstitial Cu atom, at the interface: in this narrow cell its displaced atoms can form a row that closes on its own image, which is no lone defect. Such forms were set aside, with the hops whose proposed paths pass them, though one such form lies 0.81 eV lower in r²SCAN, at the relaxations' settings. ", "For Ag as an interstitial, or on a site beside an interstitial Cu atom, at the interface: its highest hop along [-101] moves 3 atoms at once, by 7.1 Å in all, in a cell only 8.8 Å wide, so its barrier may depend on that width.", "For Ag as an interstitial, or on a site beside an interstitial Cu atom, at the interface: its highest hop along [1-21] moves 3 atoms at once, by 7.1 Å in all, in a cell only 8.8 Å wide, so its barrier may depend on that width."]}, "run_times": ["search for forms and paths on the learned potential PET-MAD, 28 runs (107 to 121 atoms): 2 to 5,897 s each on 8 vCPUs (AMD EPYC, Intel Xeon).", "search for forms and paths on the learned potential PET-MAD, 3 runs (119 to 121 atoms): 1,289 to 1,590 s each on 16 vCPUs (AMD EPYC, Intel Xeon).", "force constants on the learned potential PET-MAD, from which DFT's optimiser starts, 62 runs (119 to 121 atoms): 31 to 82 s each on 8 vCPUs (AMD EPYC, Intel Xeon).", "r²SCAN relaxations of forms, paths and saddles in the DFT code, 41 runs (107 to 121 atoms): 112 to 1,350 s each on 8 vCPUs (AMD EPYC, AMD EPYC 9755, Intel Xeon).", "r²SCAN single point, with a search for lower electronic states, in the DFT code, 4 runs (108 to 120 atoms): 371 to 1,607 s each on 16 vCPUs (AMD EPYC, AMD EPYC 9755, Intel Xeon).", "PBEsol stresses of the perfect crystal, for its lattice, in the DFT code (1 atoms): 4 s on 16 vCPUs (AMD EPYC).", "PBEsol single point, with a search for lower electronic states, in the DFT code, 2 runs (120 atoms): 466 to 791 s each on 16 vCPUs (Intel Xeon 6975P-C).", "RPBE stresses of the perfect crystal, for its lattice, in the DFT code (1 atoms): 5 s on 16 vCPUs (AMD EPYC).", "RPBE single point, with a search for lower electronic states, in the DFT code, 2 runs (120 atoms): 625 to 1,598 s each on 16 vCPUs (Intel Xeon 6975P-C, Intel Xeon Platinum 8488C).", "r²SCAN relaxations of forms, paths and saddles in the DFT code, 41 runs (119 to 121 atoms): 11 to 97 s each on one H100.", "r²SCAN single point, with a search for lower electronic states, in the DFT code, 16 runs (119 to 121 atoms): 59 to 131 s each on one H100.", "PBEsol single point, with a search for lower electronic states, in the DFT code, 6 runs (119 to 121 atoms): 23 to 34 s each on one H100.", "RPBE single point, with a search for lower electronic states, in the DFT code, 6 runs (119 to 121 atoms): 26 to 34 s each on one H100.", "r²SCAN single point, with a search for lower electronic states, in the DFT code, 6 runs (107 to 120 atoms): 30 to 58 s each on one H200.", "PBEsol single point, with a search for lower electronic states, in the DFT code (120 atoms): 21 s on one H200.", "RPBE single point, with a search for lower electronic states, in the DFT code (120 atoms): 23 s on one H200.", "PBEsol single point, with a search for lower electronic states, in the DFT code, 4 runs (107 to 108 atoms): 311 to 349 s each on 8 vCPUs (AMD EPYC).", "RPBE single point, with a search for lower electronic states, in the DFT code, 4 runs (107 to 108 atoms): 305 to 349 s each on 8 vCPUs (AMD EPYC)."]}